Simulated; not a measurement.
{"formula": "Ag9GaS6", "space_group": "P1", "property": "surface energy and band edges", "of": {"face": "(1 1 1)", "terminations": ["S, with 2 Ag at 0.16 Å beneath it as cut", "Ag, with 2 S at 0.59 Å beneath it as cut"]}, "method": {"name": "r²SCAN on a slab", "program": "dft"}, "notes": ["The cut breaks 12.0 Ag–S (2.47 to 2.72 Å) bonds per nm², besides 13.7 Ag–Ag (2.95 to 3.13 Å) contacts, for the two new faces together.", "The slab's two sides differ, so its energy and stress are their means, and any pair of numbers is in the order of the terminations.", "The slab is bare and stoichiometric. A learned potential (PET-OMat) chose its cut.", "The remaining notes are on the crystal's structure and ground state.", "r²SCAN puts Cu's and Ag's filled d levels too high, so such a compound's gap is typically 0.6 to 1.1 eV too narrow, and can close."], "caution": "Some of these results are doubtful; see the notes after them.", "structure": {"cell": {"a": 7.569, "b": 7.614, "c": 7.651, "alpha": 89.96, "beta": 60.43, "gamma": 60.32}, "sites": [["Ag", "1a", 0, 0, 0], ["Ag", "1a", 0.0283, 0.1967, 0.6112], ["Ag", "1a", 0.2842, 0.7417, 0.5503], ["Ag", "1a", 0.3285, 0.9634, 0.1316], ["Ag", "1a", 0.4809, 0.5061, 0.0033], ["Ag", "1a", 0.5205, 0.9855, 0.5415], ["Ag", "1a", 0.6091, 0.344, 0.5738], ["Ag", "1a", 0.6783, 0.0521, 0.8531], ["Ag", "1a", 0.9305, 0.6208, 0.5372], ["Ga", "1a", 0.9487, 0.5071, 0.0472], ["S", "1a", 0.1801, 0.3894, 0.6857], ["S", "1a", 0.2066, 0.3651, 0.154], ["S", "1a", 0.4657, 0.7339, 0.7658], ["S", "1a", 0.6931, 0.3978, 0.1918], ["S", "1a", 0.7125, 0.8688, 0.1458], ["S", "1a", 0.9751, 0.9537, 0.4579]], "relaxed_in": "r²SCAN", "starting_structure": "a guess, made by putting other elements into another crystal's structure, and relaxing or resizing it with learned potentials", "slab": {"atoms": 48, "thickness_A": 16.2, "surface_cell": {"a": 7.63, "b": 7.66, "gamma": 89.8}}}, "values": {"mean_surface_energy_J_per_m2": null, "ionisation_energy_eV": null, "electron_affinity_eV": null}, "ground_state": {"method": "r²SCAN", "program": "dft", "energy_above_hull_meV_per_atom": 0, "magnetic_order": "none"}, "notes_on_the_results": {"notes": ["As cut, the slab has an electric field inside, from a polar cut or from charge that passes between its sides, and it wasn't relaxed. Another termination of this face needn't have one. Such a field tilts a slab's levels, and makes its energy depend on its thickness. So its figures are unreliable, and none is given as a value."], "on_the_method": {"known_error": "None applies, since it gives no value."}}, "run_times": {"this_property": ["The learned potential PET-OMat, first guess at the structure, which DFT may not use (16 atoms): 9 s on 4 vCPUs (AMD EPYC).", "The learned potential PET-OMat, screening and relaxations of candidate slabs, 6 runs (at most 128 atoms): from 2.2 min (1 face) to 7.0 min (12 faces) on 16 vCPUs, summing to 23 min.", "r²SCAN single point, 39 runs: from 10 s (16 atoms, 96 k-points) to 11 min (96 atoms, 40 k-points, cell with vacuum) on 16 vCPUs, summing to 1.8 h.", "r²SCAN relaxation in a fixed cell (64 atoms, 6 k-points, cell with vacuum, 7 steps): 75 s on 16 vCPUs (AMD EPYC).", "r²SCAN single point with band energies, 2 runs (16 atoms, bands at 1 k-point): 8 s (60 k-points) and 21 s (4×4×4 k-mesh) on 16 vCPUs.", "HSE06 single point with band energies (16 atoms, 60 k-points, bands at 1 k-point): 43 s on 32 vCPUs (Intel Xeon).", "HSE06 single point (16 atoms, 60 k-points): 2.8 min on 32 vCPUs (AMD EPYC).", "Together these used 38 vCPU-hours.", "These runs were for 10 cuts of its faces together."]}}